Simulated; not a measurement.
{"series": "Thermal ALD from Rh(acac)3 and O2 and then H2", "what_changes": "the film or its face", "about": "These values are gathered from the members' own records, and the series may have further members that aren't given here. A pair of members is compared in the methods that have both. The methods disagree on it if two put it in opposite orders, each by more than any stated margin, and it's otherwise too close to tell if one is within that margin. Signs are counted likewise. A percentage is null where the mean size is within the margin. Agreement between methods doesn't show that they're right.", "quantities": [{"quantity": "the lowest temperature at which the film grows, limited or not, in K", "methods_and_checks": ["Our own mean-field simulations of thermal ALD on one face of the film, every 25 °C from 50 to 650 °C, with rate constants from plane-wave DFT: rev-vdW-DF2's structures and vibrations, and each functional's single points. Doses are 10 Pa of the precursor for 2 s and 100 Pa of each co-reactant for 10 s. optB88-vdW is close kin to rev-vdW-DF2, and RPBE has no dispersion, which can give a molecule a false barrier to landing. The model has only the film's own surface and buries free carbon only where a quantity says so, so it can miss the decomposition that ends a real window. It assumes that by-products never return, so that an uphill cycle can run, that a dose of Si or B limits itself, and that just one layer of a compound film can react in a cycle, and mixes freely. It also assumes that H and a co-reactant's own species don't crowd the precursor's, though in DFT's layers they do. Many windows rest on that, so a note gives rev-vdW-DF2's value with shared crowding where it differs. Each cycle has its own list of steps, whose choice can change a carbon-bearing precursor's growth hundreds of times, and decide whether there is any. A full layer can jam, since a step's products need their whole size in it, which can give a false lack of growth. Growth can be very sensitive to those sizes: making one residue 7% smaller cut one cycle's a hundredfold, and giving fragments that differ only in H their own sizes, in place of one, moved some onsets by over 200 K, in several functionals alike. Growth counts as the film's where it's near its composition, the precursor doesn't go on depositing with its residues, and no one foreign solid stays favoured, with over one atom a nm² of its foreign elements on the face, through all the doses (in unlimited growth, the precursor's) of the last cycle, or of most of the last ones where they swing. One usually is after some dose, so a real film may be impure. Growth doesn't count as self-limited where a longer dose of the precursor, or of a co-reactant with Al or Zn, was found to raise the deposit steeply, to several layers. All four functionals put every checked deposition from a halide, a carbonyl or RuO4 too far uphill, by about half of its enthalpy's mean size, so a lack of growth, or etching, may be false even where they agree. This model missed our pass mark against published processes (70% of each outcome right, and temperatures within 50 K, better than guessing their median and 75% in order). So did an earlier version, whose cases guided its changes. It ran at its own doses, on flat faces, and is fitted to no case, but wasn't built blind to any. Growth counted, self-limited or not, at any temperature that the paper tried, unless one foreign solid stayed favoured. The figures are rev-vdW-DF2's. Its new cases are too few for a pass. Of 6 processes that grew the metal, it grew it in 3, but all of those are just old cases with one more dose. In 6 that grew an oxide or a nitride, it grew no metal, but nothing else either. For 7 precursors, its temperatures of decomposition were a mean 219 K from the published ones (42% of the absolute temperature; +162 K with its sign), or 120 K (23%; +40 K) if their carbon can become graphite, against 85 K for guessing their median. Many of the published ones are only upper bounds, and one is disputed. On the old cases, which are no test of the changes, it grew the metal in 19 of the 24 that did (RPBE in 4, and rev-vdW-DF2 in 2 if every adsorbate crowds every other), and wrongly in 3 of the 11 that didn't. It was off by 78 K (16%; +58 K) in 18 lowest reported temperatures of growth, against 47 K for guessing, and by 267 K (50%; +255 K) in 8 of decomposition, or 126 K (24%; +37 K) with graphite, against 86 K. Temperatures outside 50 to 650 °C count as those ends, and without graphite 9 of the 15 precursors didn't decompose below 650 °C. Most of the processes that grew the metal burn the ligands of Ru, Rh or Ir, and none confirms the model's growth from a chloride, or of a silicide or an aluminide. The model also missed our pass mark on published processes for Co, Cu, Ni, Pt, W and four nitrides, with no silicide or aluminide among them. They were listed beforehand, but the model was then changed after runs on closely related cycles, and a few weren't calculated. In rev-vdW-DF2 it grew the metal in 13 of 15 that did (7 if every adsorbate crowds every other, and 4 in RPBE), though two of those were only a Cu precursor's own decomposition. The count stayed at 13 until more of nitrogen's steps were added, which made it 14, but that came after these results had been seen, so the gain is no test. It grew the metal in just 2 of 12 more that had been set aside as poorer tests. It grew a conducting nitride in 2 of 10 that did, and only from 450 °C. Of 28 that gave an oxide, another nitride or nothing, it wrongly grew the conductor in 11 (4 with that crowding), and nothing in 14. With O₂ or O₃ as the only co-reactant, all 12 processes of Co, Cu, Ni and W really gave oxides, but it gave the metal in 7. It was off by a mean 122 K (23% of the absolute temperature; +89 K with its sign) in 11 lowest reported temperatures of growth, most of all on the nitrides, against 79 K for guessing their median. In 11 temperatures of decomposition, many only bounds and none on Cu or Ni, it was off by 264 K (51%; +264 K), or 135 K (26%; +84 K) with graphite, against 66 K. Those figures count as 650 °C the 2 that didn't grow below that, and the 7 that didn't decompose (1 with graphite)."], "members": [{"member": "Rh(100)", "note": "None up to 923 K in RPBE. At 250 °C rev-vdW-DF2 favours solid C after Rh(acac)3, by 0.67 eV an atom; and RhO2 after O2, by 0.48 eV an atom. The model keeps such atoms on top, for another dose to remove, so a real film may be less pure, or that solid. The precursor's carbon has no sink in the model's main runs, so any that stays shuts the face, and limits the growth by assumption. A lack of deposition by the precursor alone, or a window's upper end, is therefore no sign that it's stable. In the other limit, if its carbon can also become graphite with no barrier, which may be too easy, the precursor alone first goes on depositing at 225 °C in rev-vdW-DF2. Only bare C atoms and chains become graphite, so any other fragments can jam the face, and delay that by over 100 K. RhO2 leaves as fast as its vapour pressure in the model allows at 350 to 425 °C in RPBE. That rate is an upper bound, and the pressure can be several powers of ten off, so any etching, onset or end of growth there is unsure. At 100 °C in rev-vdW-DF2; 125 °C in optB88-vdW the cycles don't settle, but swing, and their mean is given. Such swings need the model's uniform layer, and may not be real. Up to 400 °C the film is etched as RhO2 in only some functionals (375 to 400 °C in RPBE), so that may be their error. At 375 °C that gas's vapour pressure is about 1e-17 Pa in rev-vdW-DF2, 1e-23 Pa in r²SCAN+rVV10, 1e-18 Pa in optB88-vdW and 1e-5 Pa in RPBE. Near or below the simulated amounts of O*, DFT's layers rebuild the face or react, so their saturation is unsure, and a real face may go on reacting.", "rev-vdW-DF2": 348.0, "r²SCAN+rVV10": 348.0, "optB88-vdW": 348.0}, {"member": "Rh(111)", "note": "None up to 923 K in RPBE. With shared crowding, 448 K. At 275 °C rev-vdW-DF2 favours solid C after Rh(acac)3, by 0.93 eV an atom; and RhO2 after O2, by 0.39 eV an atom. The model keeps such atoms on top, for another dose to remove, so a real film may be less pure, or that solid. The precursor's carbon has no sink in the model's main runs, so any that stays shuts the face, and limits the growth by assumption. A lack of deposition by the precursor alone, or a window's upper end, is therefore no sign that it's stable. In the other limit, if its carbon can also become graphite with no barrier, which may be too easy, the precursor alone first goes on depositing at 225 °C in rev-vdW-DF2. Only bare C atoms and chains become graphite, so any other fragments can jam the face, and delay that by over 100 K. RhO2 leaves as fast as its vapour pressure in the model allows at 350 to 400 °C in RPBE. That rate is an upper bound, and the pressure can be several powers of ten off, so any etching, onset or end of growth there is unsure. Up to 400 °C the film is etched as RhO2 in only some functionals (375 to 400 °C in RPBE), so that may be their error. At 375 °C that gas's vapour pressure is about 1e-17 Pa in rev-vdW-DF2, 1e-23 Pa in r²SCAN+rVV10, 1e-18 Pa in optB88-vdW and 1e-5 Pa in RPBE.", "rev-vdW-DF2": 398.0, "r²SCAN+rVV10": 423.0, "optB88-vdW": 398.0}, {"member": "Rh(211)", "note": "None up to 923 K in RPBE. With shared crowding, 423 K. At 250 °C rev-vdW-DF2 favours solid C after Rh(acac)3, by 0.67 eV an atom; and RhO2 after O2, by 0.48 eV an atom. The model keeps such atoms on top, for another dose to remove, so a real film may be less pure, or that solid. In the model all sites are alike, and each fragment and top has the best place that was found, so on this face every site can act as the step's edge, and the terraces have no paths of their own. The precursor's carbon has no sink in the model's main runs, so any that stays shuts the face, and limits the growth by assumption. A lack of deposition by the precursor alone, or a window's upper end, is therefore no sign that it's stable. In the other limit, if its carbon can also become graphite with no barrier, which may be too easy, the precursor alone first goes on depositing at 200 °C in rev-vdW-DF2. Only bare C atoms and chains become graphite, so any other fragments can jam the face, and delay that by over 100 K. RhO2 leaves as fast as its vapour pressure in the model allows at 350 to 425 °C in RPBE. That rate is an upper bound, and the pressure can be several powers of ten off, so any etching, onset or end of growth there is unsure. At 100 °C in optB88-vdW; 50 °C in RPBE the cycles don't settle, but swing, and their mean is given. Such swings need the model's uniform layer, and may not be real. Up to 400 °C the film is etched as RhO2 in only some functionals (375 to 400 °C in RPBE), so that may be their error. At 375 °C that gas's vapour pressure is about 1e-17 Pa in rev-vdW-DF2, 1e-23 Pa in r²SCAN+rVV10, 1e-18 Pa in optB88-vdW and 1e-5 Pa in RPBE. Near or below the simulated amounts of C* and O*, DFT's layers rebuild the face or react, so their saturation is unsure, and a real face may go on reacting.", "rev-vdW-DF2": 373.0, "r²SCAN+rVV10": 448.0, "optB88-vdW": 348.0}], "agreement": {"margin": 25.0, "all methods": {"on_each_member's_sign": {"agree": 3, "disagree": 0}, "on_each_pair's_order": {"agree": 1, "disagree": 0, "too_close_to_tell": 2}}, "r²SCAN+rVV10 against rev-vdW-DF2": {"on_each_member's_sign": {"agree": 3, "disagree": 0}, "on_each_pair's_order": {"agree": 1, "disagree": 0, "too_close_to_tell": 2}, "mean_difference": 33.3, "mean_absolute_difference_as_percent_of_the_mean_size": 8.9, "mean_absolute_difference_in_changes_between_members_as_percent_of_their_mean_size": 150.0}, "optB88-vdW against rev-vdW-DF2": {"on_each_member's_sign": {"agree": 3, "disagree": 0}, "on_each_pair's_order": {"agree": 1, "disagree": 0, "too_close_to_tell": 2}, "mean_difference": -8.33, "mean_absolute_difference_as_percent_of_the_mean_size": 2.2, "mean_absolute_difference_in_changes_between_members_as_percent_of_their_mean_size": 50.0}}}, {"quantity": "the lowest temperature at which one dose of the precursor by itself leaves a C atom a nm² in broken ligands, in K", "methods_and_checks": ["Our own mean-field simulations of thermal ALD on one face of the film, every 25 °C from 50 to 650 °C, with rate constants from plane-wave DFT: rev-vdW-DF2's structures and vibrations, and each functional's single points. Doses are 10 Pa of the precursor for 2 s and 100 Pa of each co-reactant for 10 s. optB88-vdW is close kin to rev-vdW-DF2, and RPBE has no dispersion, which can give a molecule a false barrier to landing. The model has only the film's own surface and buries free carbon only where a quantity says so, so it can miss the decomposition that ends a real window. It assumes that by-products never return, so that an uphill cycle can run, that a dose of Si or B limits itself, and that just one layer of a compound film can react in a cycle, and mixes freely. It also assumes that H and a co-reactant's own species don't crowd the precursor's, though in DFT's layers they do. Many windows rest on that, so a note gives rev-vdW-DF2's value with shared crowding where it differs. Each cycle has its own list of steps, whose choice can change a carbon-bearing precursor's growth hundreds of times, and decide whether there is any. A full layer can jam, since a step's products need their whole size in it, which can give a false lack of growth. Growth can be very sensitive to those sizes: making one residue 7% smaller cut one cycle's a hundredfold, and giving fragments that differ only in H their own sizes, in place of one, moved some onsets by over 200 K, in several functionals alike. Growth counts as the film's where it's near its composition, the precursor doesn't go on depositing with its residues, and no one foreign solid stays favoured, with over one atom a nm² of its foreign elements on the face, through all the doses (in unlimited growth, the precursor's) of the last cycle, or of most of the last ones where they swing. One usually is after some dose, so a real film may be impure. Growth doesn't count as self-limited where a longer dose of the precursor, or of a co-reactant with Al or Zn, was found to raise the deposit steeply, to several layers. All four functionals put every checked deposition from a halide, a carbonyl or RuO4 too far uphill, by about half of its enthalpy's mean size, so a lack of growth, or etching, may be false even where they agree. This model missed our pass mark against published processes (70% of each outcome right, and temperatures within 50 K, better than guessing their median and 75% in order). So did an earlier version, whose cases guided its changes. It ran at its own doses, on flat faces, and is fitted to no case, but wasn't built blind to any. Growth counted, self-limited or not, at any temperature that the paper tried, unless one foreign solid stayed favoured. The figures are rev-vdW-DF2's. Its new cases are too few for a pass. Of 6 processes that grew the metal, it grew it in 3, but all of those are just old cases with one more dose. In 6 that grew an oxide or a nitride, it grew no metal, but nothing else either. For 7 precursors, its temperatures of decomposition were a mean 219 K from the published ones (42% of the absolute temperature; +162 K with its sign), or 120 K (23%; +40 K) if their carbon can become graphite, against 85 K for guessing their median. Many of the published ones are only upper bounds, and one is disputed. On the old cases, which are no test of the changes, it grew the metal in 19 of the 24 that did (RPBE in 4, and rev-vdW-DF2 in 2 if every adsorbate crowds every other), and wrongly in 3 of the 11 that didn't. It was off by 78 K (16%; +58 K) in 18 lowest reported temperatures of growth, against 47 K for guessing, and by 267 K (50%; +255 K) in 8 of decomposition, or 126 K (24%; +37 K) with graphite, against 86 K. Temperatures outside 50 to 650 °C count as those ends, and without graphite 9 of the 15 precursors didn't decompose below 650 °C. Most of the processes that grew the metal burn the ligands of Ru, Rh or Ir, and none confirms the model's growth from a chloride, or of a silicide or an aluminide. The model also missed our pass mark on published processes for Co, Cu, Ni, Pt, W and four nitrides, with no silicide or aluminide among them. They were listed beforehand, but the model was then changed after runs on closely related cycles, and a few weren't calculated. In rev-vdW-DF2 it grew the metal in 13 of 15 that did (7 if every adsorbate crowds every other, and 4 in RPBE), though two of those were only a Cu precursor's own decomposition. The count stayed at 13 until more of nitrogen's steps were added, which made it 14, but that came after these results had been seen, so the gain is no test. It grew the metal in just 2 of 12 more that had been set aside as poorer tests. It grew a conducting nitride in 2 of 10 that did, and only from 450 °C. Of 28 that gave an oxide, another nitride or nothing, it wrongly grew the conductor in 11 (4 with that crowding), and nothing in 14. With O₂ or O₃ as the only co-reactant, all 12 processes of Co, Cu, Ni and W really gave oxides, but it gave the metal in 7. It was off by a mean 122 K (23% of the absolute temperature; +89 K with its sign) in 11 lowest reported temperatures of growth, most of all on the nitrides, against 79 K for guessing their median. In 11 temperatures of decomposition, many only bounds and none on Cu or Ni, it was off by 264 K (51%; +264 K), or 135 K (26%; +84 K) with graphite, against 66 K. Those figures count as 650 °C the 2 that didn't grow below that, and the 7 that didn't decompose (1 with graphite)."], "members": [{"member": "Rh(100)", "note": "None up to 923 K in RPBE. Perhaps lower in rev-vdW-DF2, r²SCAN+rVV10 and optB88-vdW. The precursor's carbon has no sink in the model's main runs, so any that stays shuts the face, and limits the growth by assumption. A lack of deposition by the precursor alone, or a window's upper end, is therefore no sign that it's stable. In the other limit, if its carbon can also become graphite with no barrier, which may be too easy, the precursor alone first goes on depositing at 225 °C in rev-vdW-DF2. Only bare C atoms and chains become graphite, so any other fragments can jam the face, and delay that by over 100 K. Near or below the simulated amounts of O*, DFT's layers rebuild the face or react, so their saturation is unsure, and a real face may go on reacting.", "rev-vdW-DF2": 323.0, "r²SCAN+rVV10": 323.0, "optB88-vdW": 323.0}, {"member": "Rh(111)", "note": "None up to 923 K in RPBE. Perhaps lower in rev-vdW-DF2, r²SCAN+rVV10 and optB88-vdW. The precursor's carbon has no sink in the model's main runs, so any that stays shuts the face, and limits the growth by assumption. A lack of deposition by the precursor alone, or a window's upper end, is therefore no sign that it's stable. In the other limit, if its carbon can also become graphite with no barrier, which may be too easy, the precursor alone first goes on depositing at 225 °C in rev-vdW-DF2. Only bare C atoms and chains become graphite, so any other fragments can jam the face, and delay that by over 100 K.", "rev-vdW-DF2": 323.0, "r²SCAN+rVV10": 323.0, "optB88-vdW": 323.0}, {"member": "Rh(211)", "note": "None up to 923 K in RPBE. Perhaps lower in rev-vdW-DF2, r²SCAN+rVV10 and optB88-vdW. In the model all sites are alike, and each fragment and top has the best place that was found, so on this face every site can act as the step's edge, and the terraces have no paths of their own. The precursor's carbon has no sink in the model's main runs, so any that stays shuts the face, and limits the growth by assumption. A lack of deposition by the precursor alone, or a window's upper end, is therefore no sign that it's stable. In the other limit, if its carbon can also become graphite with no barrier, which may be too easy, the precursor alone first goes on depositing at 200 °C in rev-vdW-DF2. Only bare C atoms and chains become graphite, so any other fragments can jam the face, and delay that by over 100 K. Near or below the simulated amounts of C* and O*, DFT's layers rebuild the face or react, so their saturation is unsure, and a real face may go on reacting.", "rev-vdW-DF2": 323.0, "r²SCAN+rVV10": 323.0, "optB88-vdW": 323.0}], "agreement": {"margin": 25.0, "all methods": {"on_each_member's_sign": {"agree": 3, "disagree": 0}, "on_each_pair's_order": {"agree": 0, "disagree": 0, "too_close_to_tell": 3}}, "r²SCAN+rVV10 against rev-vdW-DF2": {"on_each_member's_sign": {"agree": 3, "disagree": 0}, "on_each_pair's_order": {"agree": 0, "disagree": 0, "too_close_to_tell": 3}, "mean_difference": 0.0, "mean_absolute_difference_as_percent_of_the_mean_size": 0.0, "mean_absolute_difference_in_changes_between_members_as_percent_of_their_mean_size": null}, "optB88-vdW against rev-vdW-DF2": {"on_each_member's_sign": {"agree": 3, "disagree": 0}, "on_each_pair's_order": {"agree": 0, "disagree": 0, "too_close_to_tell": 3}, "mean_difference": 0.0, "mean_absolute_difference_as_percent_of_the_mean_size": 0.0, "mean_absolute_difference_in_changes_between_members_as_percent_of_their_mean_size": null}}}, {"quantity": "the lowest temperature at which the precursor by itself goes on depositing if its carbon can also become graphite with no barrier, in K", "methods_and_checks": ["Our own mean-field simulations of thermal ALD on one face of the film, every 25 °C from 50 to 650 °C, with rate constants from plane-wave DFT: rev-vdW-DF2's structures and vibrations, and each functional's single points. Doses are 10 Pa of the precursor for 2 s and 100 Pa of each co-reactant for 10 s. optB88-vdW is close kin to rev-vdW-DF2, and RPBE has no dispersion, which can give a molecule a false barrier to landing. The model has only the film's own surface and buries free carbon only where a quantity says so, so it can miss the decomposition that ends a real window. It assumes that by-products never return, so that an uphill cycle can run, that a dose of Si or B limits itself, and that just one layer of a compound film can react in a cycle, and mixes freely. It also assumes that H and a co-reactant's own species don't crowd the precursor's, though in DFT's layers they do. Many windows rest on that, so a note gives rev-vdW-DF2's value with shared crowding where it differs. Each cycle has its own list of steps, whose choice can change a carbon-bearing precursor's growth hundreds of times, and decide whether there is any. A full layer can jam, since a step's products need their whole size in it, which can give a false lack of growth. Growth can be very sensitive to those sizes: making one residue 7% smaller cut one cycle's a hundredfold, and giving fragments that differ only in H their own sizes, in place of one, moved some onsets by over 200 K, in several functionals alike. Growth counts as the film's where it's near its composition, the precursor doesn't go on depositing with its residues, and no one foreign solid stays favoured, with over one atom a nm² of its foreign elements on the face, through all the doses (in unlimited growth, the precursor's) of the last cycle, or of most of the last ones where they swing. One usually is after some dose, so a real film may be impure. Growth doesn't count as self-limited where a longer dose of the precursor, or of a co-reactant with Al or Zn, was found to raise the deposit steeply, to several layers. All four functionals put every checked deposition from a halide, a carbonyl or RuO4 too far uphill, by about half of its enthalpy's mean size, so a lack of growth, or etching, may be false even where they agree. This model missed our pass mark against published processes (70% of each outcome right, and temperatures within 50 K, better than guessing their median and 75% in order). So did an earlier version, whose cases guided its changes. It ran at its own doses, on flat faces, and is fitted to no case, but wasn't built blind to any. Growth counted, self-limited or not, at any temperature that the paper tried, unless one foreign solid stayed favoured. The figures are rev-vdW-DF2's. Its new cases are too few for a pass. Of 6 processes that grew the metal, it grew it in 3, but all of those are just old cases with one more dose. In 6 that grew an oxide or a nitride, it grew no metal, but nothing else either. For 7 precursors, its temperatures of decomposition were a mean 219 K from the published ones (42% of the absolute temperature; +162 K with its sign), or 120 K (23%; +40 K) if their carbon can become graphite, against 85 K for guessing their median. Many of the published ones are only upper bounds, and one is disputed. On the old cases, which are no test of the changes, it grew the metal in 19 of the 24 that did (RPBE in 4, and rev-vdW-DF2 in 2 if every adsorbate crowds every other), and wrongly in 3 of the 11 that didn't. It was off by 78 K (16%; +58 K) in 18 lowest reported temperatures of growth, against 47 K for guessing, and by 267 K (50%; +255 K) in 8 of decomposition, or 126 K (24%; +37 K) with graphite, against 86 K. Temperatures outside 50 to 650 °C count as those ends, and without graphite 9 of the 15 precursors didn't decompose below 650 °C. Most of the processes that grew the metal burn the ligands of Ru, Rh or Ir, and none confirms the model's growth from a chloride, or of a silicide or an aluminide. The model also missed our pass mark on published processes for Co, Cu, Ni, Pt, W and four nitrides, with no silicide or aluminide among them. They were listed beforehand, but the model was then changed after runs on closely related cycles, and a few weren't calculated. In rev-vdW-DF2 it grew the metal in 13 of 15 that did (7 if every adsorbate crowds every other, and 4 in RPBE), though two of those were only a Cu precursor's own decomposition. The count stayed at 13 until more of nitrogen's steps were added, which made it 14, but that came after these results had been seen, so the gain is no test. It grew the metal in just 2 of 12 more that had been set aside as poorer tests. It grew a conducting nitride in 2 of 10 that did, and only from 450 °C. Of 28 that gave an oxide, another nitride or nothing, it wrongly grew the conductor in 11 (4 with that crowding), and nothing in 14. With O₂ or O₃ as the only co-reactant, all 12 processes of Co, Cu, Ni and W really gave oxides, but it gave the metal in 7. It was off by a mean 122 K (23% of the absolute temperature; +89 K with its sign) in 11 lowest reported temperatures of growth, most of all on the nitrides, against 79 K for guessing their median. In 11 temperatures of decomposition, many only bounds and none on Cu or Ni, it was off by 264 K (51%; +264 K), or 135 K (26%; +84 K) with graphite, against 66 K. Those figures count as 650 °C the 2 that didn't grow below that, and the 7 that didn't decompose (1 with graphite)."], "members": [{"member": "Rh(100)", "note": "No temperature can be given in RPBE. The precursor's carbon has no sink in the model's main runs, so any that stays shuts the face, and limits the growth by assumption. A lack of deposition by the precursor alone, or a window's upper end, is therefore no sign that it's stable. In the other limit, if its carbon can also become graphite with no barrier, which may be too easy, the precursor alone first goes on depositing at 225 °C in rev-vdW-DF2. Only bare C atoms and chains become graphite, so any other fragments can jam the face, and delay that by over 100 K. Near or below the simulated amounts of O*, DFT's layers rebuild the face or react, so their saturation is unsure, and a real face may go on reacting.", "rev-vdW-DF2": 498.0, "r²SCAN+rVV10": 523.0, "optB88-vdW": 473.0}, {"member": "Rh(111)", "note": "No temperature can be given in RPBE. The precursor's carbon has no sink in the model's main runs, so any that stays shuts the face, and limits the growth by assumption. A lack of deposition by the precursor alone, or a window's upper end, is therefore no sign that it's stable. In the other limit, if its carbon can also become graphite with no barrier, which may be too easy, the precursor alone first goes on depositing at 225 °C in rev-vdW-DF2. Only bare C atoms and chains become graphite, so any other fragments can jam the face, and delay that by over 100 K.", "rev-vdW-DF2": 498.0, "r²SCAN+rVV10": 498.0, "optB88-vdW": 473.0}, {"member": "Rh(211)", "note": "No temperature can be given in RPBE. In the model all sites are alike, and each fragment and top has the best place that was found, so on this face every site can act as the step's edge, and the terraces have no paths of their own. The precursor's carbon has no sink in the model's main runs, so any that stays shuts the face, and limits the growth by assumption. A lack of deposition by the precursor alone, or a window's upper end, is therefore no sign that it's stable. In the other limit, if its carbon can also become graphite with no barrier, which may be too easy, the precursor alone first goes on depositing at 200 °C in rev-vdW-DF2. Only bare C atoms and chains become graphite, so any other fragments can jam the face, and delay that by over 100 K. Near or below the simulated amounts of C* and O*, DFT's layers rebuild the face or react, so their saturation is unsure, and a real face may go on reacting.", "rev-vdW-DF2": 473.0, "r²SCAN+rVV10": 523.0, "optB88-vdW": 473.0}], "agreement": {"margin": 25.0, "all methods": {"on_each_member's_sign": {"agree": 3, "disagree": 0}, "on_each_pair's_order": {"agree": 0, "disagree": 0, "too_close_to_tell": 3}}, "r²SCAN+rVV10 against rev-vdW-DF2": {"on_each_member's_sign": {"agree": 3, "disagree": 0}, "on_each_pair's_order": {"agree": 0, "disagree": 0, "too_close_to_tell": 3}, "mean_difference": 25.0, "mean_absolute_difference_as_percent_of_the_mean_size": 5.1, "mean_absolute_difference_in_changes_between_members_as_percent_of_their_mean_size": null}, "optB88-vdW against rev-vdW-DF2": {"on_each_member's_sign": {"agree": 3, "disagree": 0}, "on_each_pair's_order": {"agree": 0, "disagree": 0, "too_close_to_tell": 3}, "mean_difference": -16.7, "mean_absolute_difference_as_percent_of_the_mean_size": 3.4, "mean_absolute_difference_in_changes_between_members_as_percent_of_their_mean_size": null}}}, {"quantity": "the width of the film's window of self-limited growth up to 400 °C, in K (25 for each temperature in it)", "methods_and_checks": ["Our own mean-field simulations of thermal ALD on one face of the film, every 25 °C from 50 to 650 °C, with rate constants from plane-wave DFT: rev-vdW-DF2's structures and vibrations, and each functional's single points. Doses are 10 Pa of the precursor for 2 s and 100 Pa of each co-reactant for 10 s. optB88-vdW is close kin to rev-vdW-DF2, and RPBE has no dispersion, which can give a molecule a false barrier to landing. The model has only the film's own surface and buries free carbon only where a quantity says so, so it can miss the decomposition that ends a real window. It assumes that by-products never return, so that an uphill cycle can run, that a dose of Si or B limits itself, and that just one layer of a compound film can react in a cycle, and mixes freely. It also assumes that H and a co-reactant's own species don't crowd the precursor's, though in DFT's layers they do. Many windows rest on that, so a note gives rev-vdW-DF2's value with shared crowding where it differs. Each cycle has its own list of steps, whose choice can change a carbon-bearing precursor's growth hundreds of times, and decide whether there is any. A full layer can jam, since a step's products need their whole size in it, which can give a false lack of growth. Growth can be very sensitive to those sizes: making one residue 7% smaller cut one cycle's a hundredfold, and giving fragments that differ only in H their own sizes, in place of one, moved some onsets by over 200 K, in several functionals alike. Growth counts as the film's where it's near its composition, the precursor doesn't go on depositing with its residues, and no one foreign solid stays favoured, with over one atom a nm² of its foreign elements on the face, through all the doses (in unlimited growth, the precursor's) of the last cycle, or of most of the last ones where they swing. One usually is after some dose, so a real film may be impure. Growth doesn't count as self-limited where a longer dose of the precursor, or of a co-reactant with Al or Zn, was found to raise the deposit steeply, to several layers. All four functionals put every checked deposition from a halide, a carbonyl or RuO4 too far uphill, by about half of its enthalpy's mean size, so a lack of growth, or etching, may be false even where they agree. This model missed our pass mark against published processes (70% of each outcome right, and temperatures within 50 K, better than guessing their median and 75% in order). So did an earlier version, whose cases guided its changes. It ran at its own doses, on flat faces, and is fitted to no case, but wasn't built blind to any. Growth counted, self-limited or not, at any temperature that the paper tried, unless one foreign solid stayed favoured. The figures are rev-vdW-DF2's. Its new cases are too few for a pass. Of 6 processes that grew the metal, it grew it in 3, but all of those are just old cases with one more dose. In 6 that grew an oxide or a nitride, it grew no metal, but nothing else either. For 7 precursors, its temperatures of decomposition were a mean 219 K from the published ones (42% of the absolute temperature; +162 K with its sign), or 120 K (23%; +40 K) if their carbon can become graphite, against 85 K for guessing their median. Many of the published ones are only upper bounds, and one is disputed. On the old cases, which are no test of the changes, it grew the metal in 19 of the 24 that did (RPBE in 4, and rev-vdW-DF2 in 2 if every adsorbate crowds every other), and wrongly in 3 of the 11 that didn't. It was off by 78 K (16%; +58 K) in 18 lowest reported temperatures of growth, against 47 K for guessing, and by 267 K (50%; +255 K) in 8 of decomposition, or 126 K (24%; +37 K) with graphite, against 86 K. Temperatures outside 50 to 650 °C count as those ends, and without graphite 9 of the 15 precursors didn't decompose below 650 °C. Most of the processes that grew the metal burn the ligands of Ru, Rh or Ir, and none confirms the model's growth from a chloride, or of a silicide or an aluminide. The model also missed our pass mark on published processes for Co, Cu, Ni, Pt, W and four nitrides, with no silicide or aluminide among them. They were listed beforehand, but the model was then changed after runs on closely related cycles, and a few weren't calculated. In rev-vdW-DF2 it grew the metal in 13 of 15 that did (7 if every adsorbate crowds every other, and 4 in RPBE), though two of those were only a Cu precursor's own decomposition. The count stayed at 13 until more of nitrogen's steps were added, which made it 14, but that came after these results had been seen, so the gain is no test. It grew the metal in just 2 of 12 more that had been set aside as poorer tests. It grew a conducting nitride in 2 of 10 that did, and only from 450 °C. Of 28 that gave an oxide, another nitride or nothing, it wrongly grew the conductor in 11 (4 with that crowding), and nothing in 14. With O₂ or O₃ as the only co-reactant, all 12 processes of Co, Cu, Ni and W really gave oxides, but it gave the metal in 7. It was off by a mean 122 K (23% of the absolute temperature; +89 K with its sign) in 11 lowest reported temperatures of growth, most of all on the nitrides, against 79 K for guessing their median. In 11 temperatures of decomposition, many only bounds and none on Cu or Ni, it was off by 264 K (51%; +264 K), or 135 K (26%; +84 K) with graphite, against 66 K. Those figures count as 650 °C the 2 that didn't grow below that, and the 7 that didn't decompose (1 with graphite)."], "members": [{"member": "Rh(100)", "note": "The precursor's own deposition leaves 150 K of rev-vdW-DF2's window if its carbon can also become graphite with no barrier. At 250 °C rev-vdW-DF2 favours solid C after Rh(acac)3, by 0.67 eV an atom; and RhO2 after O2, by 0.48 eV an atom. The model keeps such atoms on top, for another dose to remove, so a real film may be less pure, or that solid. The precursor's carbon has no sink in the model's main runs, so any that stays shuts the face, and limits the growth by assumption. A lack of deposition by the precursor alone, or a window's upper end, is therefore no sign that it's stable. In the other limit, if its carbon can also become graphite with no barrier, which may be too easy, the precursor alone first goes on depositing at 225 °C in rev-vdW-DF2. Only bare C atoms and chains become graphite, so any other fragments can jam the face, and delay that by over 100 K. RhO2 leaves as fast as its vapour pressure in the model allows at 350 to 425 °C in RPBE. That rate is an upper bound, and the pressure can be several powers of ten off, so any etching, onset or end of growth there is unsure. At 100 °C in rev-vdW-DF2; 125 °C in optB88-vdW the cycles don't settle, but swing, and their mean is given. Such swings need the model's uniform layer, and may not be real. Up to 400 °C the film is etched as RhO2 in only some functionals (375 to 400 °C in RPBE), so that may be their error. At 375 °C that gas's vapour pressure is about 1e-17 Pa in rev-vdW-DF2, 1e-23 Pa in r²SCAN+rVV10, 1e-18 Pa in optB88-vdW and 1e-5 Pa in RPBE. Near or below the simulated amounts of O*, DFT's layers rebuild the face or react, so their saturation is unsure, and a real face may go on reacting.", "rev-vdW-DF2": 350.0, "r²SCAN+rVV10": 350.0, "optB88-vdW": 350.0, "RPBE": 0.0}, {"member": "Rh(111)", "note": "With shared crowding, 250 K. The precursor's own deposition leaves 100 K of rev-vdW-DF2's window if its carbon can also become graphite with no barrier. At 275 °C rev-vdW-DF2 favours solid C after Rh(acac)3, by 0.93 eV an atom; and RhO2 after O2, by 0.39 eV an atom. The model keeps such atoms on top, for another dose to remove, so a real film may be less pure, or that solid. The precursor's carbon has no sink in the model's main runs, so any that stays shuts the face, and limits the growth by assumption. A lack of deposition by the precursor alone, or a window's upper end, is therefore no sign that it's stable. In the other limit, if its carbon can also become graphite with no barrier, which may be too easy, the precursor alone first goes on depositing at 225 °C in rev-vdW-DF2. Only bare C atoms and chains become graphite, so any other fragments can jam the face, and delay that by over 100 K. RhO2 leaves as fast as its vapour pressure in the model allows at 350 to 400 °C in RPBE. That rate is an upper bound, and the pressure can be several powers of ten off, so any etching, onset or end of growth there is unsure. Up to 400 °C the film is etched as RhO2 in only some functionals (375 to 400 °C in RPBE), so that may be their error. At 375 °C that gas's vapour pressure is about 1e-17 Pa in rev-vdW-DF2, 1e-23 Pa in r²SCAN+rVV10, 1e-18 Pa in optB88-vdW and 1e-5 Pa in RPBE.", "rev-vdW-DF2": 300.0, "r²SCAN+rVV10": 275.0, "optB88-vdW": 300.0, "RPBE": 0.0}, {"member": "Rh(211)", "note": "With shared crowding, 275 K. The precursor's own deposition leaves 100 K of rev-vdW-DF2's window if its carbon can also become graphite with no barrier. At 250 °C rev-vdW-DF2 favours solid C after Rh(acac)3, by 0.67 eV an atom; and RhO2 after O2, by 0.48 eV an atom. The model keeps such atoms on top, for another dose to remove, so a real film may be less pure, or that solid. In the model all sites are alike, and each fragment and top has the best place that was found, so on this face every site can act as the step's edge, and the terraces have no paths of their own. The precursor's carbon has no sink in the model's main runs, so any that stays shuts the face, and limits the growth by assumption. A lack of deposition by the precursor alone, or a window's upper end, is therefore no sign that it's stable. In the other limit, if its carbon can also become graphite with no barrier, which may be too easy, the precursor alone first goes on depositing at 200 °C in rev-vdW-DF2. Only bare C atoms and chains become graphite, so any other fragments can jam the face, and delay that by over 100 K. RhO2 leaves as fast as its vapour pressure in the model allows at 350 to 425 °C in RPBE. That rate is an upper bound, and the pressure can be several powers of ten off, so any etching, onset or end of growth there is unsure. At 100 °C in optB88-vdW; 50 °C in RPBE the cycles don't settle, but swing, and their mean is given. Such swings need the model's uniform layer, and may not be real. Up to 400 °C the film is etched as RhO2 in only some functionals (375 to 400 °C in RPBE), so that may be their error. At 375 °C that gas's vapour pressure is about 1e-17 Pa in rev-vdW-DF2, 1e-23 Pa in r²SCAN+rVV10, 1e-18 Pa in optB88-vdW and 1e-5 Pa in RPBE. Near or below the simulated amounts of C* and O*, DFT's layers rebuild the face or react, so their saturation is unsure, and a real face may go on reacting.", "rev-vdW-DF2": 325.0, "r²SCAN+rVV10": 250.0, "optB88-vdW": 350.0, "RPBE": 0.0}], "agreement": {"margin": 25.0, "all methods but RPBE": {"on_each_member's_sign": {"agree": 3, "disagree": 0}, "on_each_pair's_order": {"agree": 1, "disagree": 0, "too_close_to_tell": 2}}, "all methods": {"on_each_member's_sign": {"agree": 0, "disagree": 0, "too_close_to_tell": 3}, "on_each_pair's_order": {"agree": 0, "disagree": 0, "too_close_to_tell": 3}}, "r²SCAN+rVV10 against rev-vdW-DF2": {"on_each_member's_sign": {"agree": 3, "disagree": 0}, "on_each_pair's_order": {"agree": 1, "disagree": 0, "too_close_to_tell": 2}, "mean_difference": -33.3, "mean_absolute_difference_as_percent_of_the_mean_size": 10.3, "mean_absolute_difference_in_changes_between_members_as_percent_of_their_mean_size": 150.0}, "optB88-vdW against rev-vdW-DF2": {"on_each_member's_sign": {"agree": 3, "disagree": 0}, "on_each_pair's_order": {"agree": 1, "disagree": 0, "too_close_to_tell": 2}, "mean_difference": 8.33, "mean_absolute_difference_as_percent_of_the_mean_size": 2.6, "mean_absolute_difference_in_changes_between_members_as_percent_of_their_mean_size": 50.0}, "RPBE against rev-vdW-DF2": {"on_each_member's_sign": {"agree": 0, "disagree": 0, "too_close_to_tell": 3}, "on_each_pair's_order": {"agree": 0, "disagree": 0, "too_close_to_tell": 3}, "mean_difference": -325.0, "mean_absolute_difference_as_percent_of_the_mean_size": 100.0, "mean_absolute_difference_in_changes_between_members_as_percent_of_their_mean_size": 100.0}}}]}